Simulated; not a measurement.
{"formula": "La4PtSn3", "space_group": "Pmm2", "property": "plasma frequency and Fermi velocity", "method": {"name": "r²SCAN", "program": "The DFT code and BoltzTraP2 26.3.1", "known_error": "In our tests on 28 metals, its plasma frequencies missed the measured ones by 13% in the median and were mostly too high, most of all in the magnets Fe and FeSn, at 1.7 and 2.6 times the measured."}, "notes": ["BoltzTraP2 interpolated the bands from 990 irreducible k-points. The sums over the Fermi surface are at 300 K, without spin–orbit coupling. The plasma frequency is Drude's, unscreened. All electrons are taken to have one mean free path λ, which isn't calculated. Correlations that make electrons heavier are left out.", "These are the figures of the magnetic order that is given, and can change much with that order."], "caution": "The crystal's structure or ground state is in some doubt; see the notes after the results.", "values": {"plasma_frequency_eV": 2.35, "rms_fermi_velocity_1e5_m_per_s": 3.17, "resistivity_times_mean_free_path_1e-16_ohm_m2": 30.8, "lowest_plasma_frequency_eV": 1.18, "highest_plasma_frequency_eV": 3.07, "resistivity_times_mean_free_path_along_best_axis_1e-16_ohm_m2": 18.7, "resistivity_times_mean_free_path_along_worst_axis_1e-16_ohm_m2": 92.1, "spin_polarisation_of_current_percent": 5}, "structure": {"cell": {"a": 4.54, "b": 4.572, "c": 11.824}, "sites": [["La", "1a", 0, 0, 0], ["La", "1b", 0, 0.5, 0.4673], ["La", "1c", 0.5, 0, 0.7019], ["La", "1d", 0.5, 0.5, 0.2108], ["Pt", "1a", 0, 0, 0.2551], ["Sn", "1b", 0, 0.5, 0.7573], ["Sn", "1c", 0.5, 0, 0.4194], ["Sn", "1d", 0.5, 0.5, 0.927]], "relaxed_in": "r²SCAN", "starting_structure": "a guess, made by putting other elements into a known structure and scaling its cell"}, "ground_state": {"method": "r²SCAN", "program": "dft", "energy_above_hull_meV_per_atom": 67, "magnetic_order": "ferromagnetic", "kind_of_order_is_decided_in_this_method": false}, "notes_on_the_results": {"notes": ["The plasma frequency is 3.07 eV along a, 2.40 along b and 1.18 along c, with a root mean square of 2.35.", "The resistivity times λ is 18.7 × 10⁻¹⁶ Ω m² along a, 30.2 along b and 92.1 along c, with a harmonic mean of 30.8.", "The mean plasma frequency is 1.70 eV for the majority spin and 1.62 eV for the minority spin, which add in squares. In these sums the two spins have 0.34 and 0.30 states per eV and atom, with root-mean-square velocities of 3.16 and 3.19 × 10⁵ m/s. With one relaxation time, the current's spin polarisation is 5%, in favour of the majority spin.", "The remaining notes are on the crystal's structure and ground state.", "The magnetic order is undecided, since the lowest states are too close to rank with confidence. DFT often gives a metal weak moments that the real one lacks, so this one's may not be real."]}, "run_times": {"this_property": ["r²SCAN single point with band energies, 7 runs (8 atoms, 384 k-points, spin-polarised): from 38 s (bands at 158 k-points) to 1.9 min (bands at 990 k-points) on 16 vCPUs (AMD EPYC), summing to 7.7 min.", "BoltzTraP2, band interpolation and Boltzmann transport, 4 runs (8 atoms): from 3 s (12 bands, 64 irreducible k-points) to 8 s (13 bands, 990 irreducible k-points) on 4 vCPUs (AMD EPYC), summing to 17 s.", "Together these used 2.1 vCPU-hours."]}}